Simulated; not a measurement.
{"formula": "RbBa3BiO6", "space_group": "R-3c", "property": "band gap", "method": {"name": "HSE06, without phonons or spin–orbit coupling, but for the values that name the coupling", "program": "dft", "known_error": "In our tests on 150 semiconductors to which it gave 1 to 4 eV, HSE06 missed the measured gap by 0.3 eV on average, and was up to about 1 eV too narrow in ionic ones."}, "notes": ["The change that spin–orbit coupling makes to the gap is from HSE06 made self-consistent with it.", "Coordinates of k are in the reciprocal axes of the conventional cell."], "values": {"band_gap_eV": 3.13, "gap_type": "indirect", "valence_top_at": "zone-boundary point k = (0, 0.5, 1)", "conduction_bottom_at": "Γ", "least_direct_gap_eV": 3.19, "least_direct_gap_at": "Γ", "band_gap_with_spin_orbit_eV": 3.15, "least_direct_gap_with_spin_orbit_eV": 3.21}, "structure": {"cell": {"a": 10.344, "c": 13.22}, "sites": [["Rb", "6a", 0, 0, 0.25], ["Ba", "18e", 0.3548, 0, 0.25], ["Bi", "6b", 0, 0, 0], ["O", "36f", 0.0241, 0.1833, 0.4093]], "relaxed_in": "r²SCAN", "starting_structure": "a guess, made by putting other elements into another crystal's structure, and relaxing or resizing it with learned potentials"}, "ground_state": {"method": "r²SCAN", "program": "dft", "energy_above_hull_meV_per_atom": 0, "band_gap_eV": 2.14, "band_gap_with_spin_orbit_eV": 2.17, "magnetic_order": "none"}, "run_times": {"this_property": ["HSE06 single point with band energies, 2 runs (22 atoms, 3×3×3 k-mesh): 32 s (bands at 1 k-point) and 46 s (bands at 3 k-points) on 16 vCPUs (Intel Xeon).", "HSE06+SOC single point with band energies (22 atoms, 3×3×3 k-mesh, bands at 1 k-point): 4.0 min on 32 vCPUs (Intel Xeon).", "Together these used 2.5 vCPU-hours."]}}